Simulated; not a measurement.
{"property": "segregation of a dopant, solute or vacancy to a planar fault", "host": "ZnTe", "host_structure": "zinc-blende", "fault": "intrinsic stacking fault on (1 1 1)", "guest": "N on a site of Te, at a charge of −1", "series": ["Guests on sites of Te at the intrinsic stacking fault on (1 1 1) in zinc-blende ZnTe"], "definition": "A segregation energy is that of the cell with the guest at a site, less that with it at the reference, 13.7 Å from the fault's middle. A negative one means that the fault binds the guest. The cell has a uniform background of opposite charge, and no free carriers. The record is for this charge alone, which needn't be the stable one. The fault is polar: in r²SCAN an electron's potential energy steps by −0.018 eV across it, as the height rises towards the cation face. So a negative guest lies 0.018 eV higher anywhere below the fault, until free carriers screen the step. Its energies are shifted to count from the crystal on the other side, with the repeated cell's own field taken out. Every method takes r²SCAN's step, so they agree more than they otherwise would.", "method": "r²SCAN, with plane waves and PAW, in a fixed periodic cell of 192 sites, in which the faults lie 28 Å apart and the guest 15.0 Å from its images. The learned potential PET-MAD, which knows no charge, relaxed 20 starts, with the guest or its neighbours pushed off each site. r²SCAN relaxed every atom, from each ideal site, shaken and without symmetry. The plane waves faded out smoothly about a cutoff of 510 eV, with Gaussian smearing of 0.01 eV, and energies are taken to zero width. The k-mesh was 2×2×1, shifted off Γ. The DFT code's search for lower electronic states ran on each final structure, and included magnetic ones. HSE06 and PBEsol repeated the main sites as single points on r²SCAN's structures, at 480 and 480 eV. The structures were scaled by 0.992 for PBEsol, which brings the pure host to that functional's own volume. There is no spin–orbit coupling, and no vibration or temperature. Neighbours are listed out to 3.23 Å, or to 1.22 times the nearest one's distance if that is more.", "known_errors": "No segregation energy has been checked against a measurement. Wider or longer cells moved ten guests' energies by 0.003 eV (3%) on average, and at most by 0.019. A search with about three times the starts, and harder shakes, changed one of 32 cases drawn at random by over 0.01 eV: an interstitial H, by 0.08. None of those guests had a lone pair.", "segregation_energy_on_the_site_nearest_the_fault's_middle_eV": {"r2SCAN": 0.066, "HSE06": 0.053, "PBEsol": 0.062}, "agreement": "The methods agree on the sign. They span 0.013, or 22% of their mean size.", "lowest_site_near_the_fault": {"height_ang": -3.99, "segregation_energy_eV": {"r2SCAN": 0.034, "HSE06": 0.031, "PBEsol": 0.035}}, "sites": [{"height_ang": -0.45, "segregation_energy_eV": {"r2SCAN": 0.066, "HSE06": 0.053, "PBEsol": 0.062}, "r2SCAN": {"without_the_guest": {"stacking": "hexagonal", "neighbours_ang": "3 Zn at 2.651, 1 Zn at 2.656", "bader_charge_e": -0.61}, "neighbours_ang": "4 Zn at 1.984", "move_off_the_site_ang": 0.01, "bader_charge_e": -1.46, "gap_on_a_mesh_that_misses_the_band_edges_eV": 2.1}}, {"height_ang": 3.1, "segregation_energy_eV": {"r2SCAN": 0.047, "HSE06": 0.035, "PBEsol": 0.041}, "r2SCAN": {"without_the_guest": {"stacking": "hexagonal", "neighbours_ang": "3 Zn at 2.649, 1 Zn at 2.655", "bader_charge_e": -0.61}, "neighbours_ang": "4 Zn at 1.985", "move_off_the_site_ang": 0.01, "bader_charge_e": -1.45, "gap_on_a_mesh_that_misses_the_band_edges_eV": 2.09}}, {"height_ang": -3.99, "segregation_energy_eV": {"r2SCAN": 0.034, "HSE06": 0.031, "PBEsol": 0.035}, "r2SCAN": {"without_the_guest": {"stacking": "cubic", "neighbours_ang": "4 Zn at 2.648", "bader_charge_e": -0.61}, "neighbours_ang": "4 Zn at 1.984", "move_off_the_site_ang": 0.01, "bader_charge_e": -1.45, "gap_on_a_mesh_that_misses_the_band_edges_eV": 2.09}}, {"height_ang": -11.05, "segregation_energy_eV": {"r2SCAN": 0.018}, "r2SCAN": {"without_the_guest": {"stacking": "cubic", "neighbours_ang": "4 Zn at 2.648", "bader_charge_e": -0.61}, "neighbours_ang": "4 Zn at 1.983", "move_off_the_site_ang": 0.0, "bader_charge_e": -1.45, "gap_on_a_mesh_that_misses_the_band_edges_eV": 2.12}}, {"height_ang": 13.69, "role": "the reference", "stands_at_eV": 0.0, "r2SCAN": {"without_the_guest": {"stacking": "cubic", "neighbours_ang": "4 Zn at 2.648", "bader_charge_e": -0.61}, "neighbours_ang": "4 Zn at 1.983", "move_off_the_site_ang": 0.01, "bader_charge_e": -1.45, "gap_on_a_mesh_that_misses_the_band_edges_eV": 2.12}}], "clean_fault_r2SCAN": {"energy_mJ_per_m2": 22.3, "expansion_along_the_normal_ang": 0.034, "volume_for_each_site_ang3": 28.61}, "perfect_crystal_r2SCAN": {"space_group": "F-43m (216)", "unstrained_cell_to_which_the_indices_refer": {"a_ang": 6.114, "b_ang": 6.114, "c_ang": 6.114, "alpha": 90.0, "beta": 90.0, "gamma": 90.0}, "bulk_modulus_at_fixed_shape_and_sites_GPa": 50, "unstrained_gap_eV": 1.8}, "structures_r2SCAN": {"about": "The atoms are those nearest the guest, in Å from it, with z along the fault's normal.", "cell_ang": [[12.97, -7.488, 0.0], [0.0, 14.977, 0.0], [0.0, 0.0, 28.275]], "at_a_height_of_-0.45_ang": ["N 0.000 0.000 0.000", "Zn 1.620 0.936 0.659", "Zn 0.000 -1.872 0.658", "Zn -1.621 0.936 0.659", "Zn 0.000 0.000 -1.985", "Te 2.094 1.208 3.406", "Te 0.000 -2.419 3.406", "Te -2.094 1.209 3.406", "Te 2.072 1.196 -3.426", "Te -2.081 -3.623 0.007", "Te -2.072 1.196 -3.426", "Te -4.178 0.010 0.007", "Te 2.098 3.614 0.007", "Te 4.179 0.010 0.007", "Te 0.000 -2.393 -3.426", "Te 2.081 -3.624 0.007", "Te -2.098 3.614 0.007", "Zn 0.000 -0.001 4.462"], "at_the_reference": ["N 0.000 0.000 0.000", "Zn -0.001 0.000 -1.981", "Zn -1.621 -0.936 0.657", "Zn 0.000 1.872 0.656", "Zn 1.622 -0.936 0.656", "Te 2.070 1.196 -3.406", "Te 0.000 -2.391 -3.406", "Te -2.071 1.196 -3.406", "Te -2.100 -1.213 3.385", "Te 0.000 2.425 3.384", "Te 2.101 -1.213 3.384", "Te 2.076 3.628 0.018", "Te 4.180 -0.016 0.018", "Te -2.104 -3.612 0.018", "Te 2.104 -3.612 0.018", "Te -4.180 -0.016 0.018", "Te -2.077 3.628 0.018"]}, "run_times": ["r²SCAN relaxation of the perfect crystal, in the DFT code (2 atoms): 9 s on 8 vCPUs (AMD EPYC).", "r²SCAN relaxation of a fault, with single points of it and of the perfect crystal, in the DFT code, 2 runs (16 to 28 atoms): 59 to 115 s each on 16 vCPUs (AMD EPYC).", "a search of a guest's sites and forms on the learned potential PET-MAD (192 atoms): 75 s on 16 vCPUs (Intel Xeon).", "r²SCAN runs of the wide cell without a guest, in the DFT code, 2 runs (192 atoms): 78 to 347 s each on 16 vCPUs (AMD EPYC, Intel Xeon).", "r²SCAN relaxation and single point of a guest at one site, in the DFT code, 5 runs (192 atoms): 760 to 3,795 s each on 16 vCPUs (AMD EPYC, Intel Xeon).", "HSE06 single points on r²SCAN's structures, in the DFT code (192 atoms): 202 s on one H100.", "PBEsol search for the perfect crystal's volume, in the DFT code (2 atoms): 5 s on 8 vCPUs (AMD EPYC).", "PBEsol single points on r²SCAN's structures, in the DFT code, 4 runs (192 atoms): 532 to 603 s each on 16 vCPUs (AMD EPYC 9755)."]}